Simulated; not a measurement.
{"formula": "Cu2CrS4", "space_group": "Imma", "property": "altermagnetism and spin splitting", "method": {"name": "r²SCAN", "program": "dft", "known_error": "Its classing of a given order agreed with a second analysis for all 137 antiferromagnets in our tests, so it is as sure as the calculated order and structure."}, "notes": ["These values belong to the calculated collinear order, which may well not be the real one, and another order would have others.", "In the calculated order, spins are opposed in half of the Cr–Cr pairs at 3.41 Å. The real crystal's pattern can be another.", "The remaining notes are on the crystal's structure and ground state.", "Without a U, r²SCAN can turn an insulating sulfide or selenide with moments into a metal, as r²SCAN did GaV₄S₈ in our tests, though most such metals had no gap in HSE06 either.", "r²SCAN can give a metal moments that are too large, or that the real one lacks, and can choose the wrong order."], "caution": "The crystal's structure or ground state is in some doubt; see the notes after the results.", "structure": {"cell": {"a": 6.823, "b": 7.021, "c": 9.766}, "sites": [["Cu", "4a", 0, 0, 0], ["Cu", "4e", 0, 0.25, 0.6269], ["Cr", "4c", 0.25, 0.25, 0.25], ["S", "8h", 0, 0.0163, 0.2443], ["S", "8i", 0.2348, 0.25, 0.0078]], "relaxed_in": "r²SCAN", "starting_structure": "a guess, made by putting other elements into a known structure and scaling its cell"}, "values": {"is_altermagnet": false, "largest_spin_moment_within_a_sphere_μB": 2.54, "best_other_order_less_best_altermagnet_meV_per_magnetic_atom": -43}, "ground_state": {"method": "r²SCAN", "program": "dft", "energy_above_hull_meV_per_atom": 83, "magnetic_order": "antiferromagnetic"}, "notes_on_the_results": {"notes": ["It isn't an altermagnet, since a translation takes one spin's atoms to the other's, which makes the two spins' bands the same at every k-point. Of the orders that were searched, the best altermagnet lies 43 meV per Cr higher. That compares the best order of each sort on the structure and k-points of the search's rougher runs, and so leaves out what each gains by relaxing.", "The remaining notes are on the crystal's structure and ground state.", "In its magnetic order, a distortion shifts atoms by up to 0.03 Å, which is averaged out in the structure that is given."]}}